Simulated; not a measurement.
{"series": "Reactions with Si2Cl6 in the gas: silylation, by its Si–SiCl3, at a precursor's Br", "what_changes": "the precursor, which may be a fragment of one or the product of its earlier exchanges, and may never have been made", "about": "These values are gathered from the members' own records, and the series may have further members that aren't given here. A pair of members is compared in the methods that have both. The methods disagree on it if two put it in opposite orders, each by more than any stated margin, and it's otherwise too close to tell if one is within that margin. Signs are counted likewise. A percentage is null where the mean size is within the margin. Agreement between methods doesn't show that they're right.", "quantities": [{"quantity": "the reaction's enthalpy at 298 K, in kJ/mol", "methods_and_checks": ["Single points in def2-TZVPD in PySCF, on ωB97X-D3(BJ) structures (or in a few cases ωB97X-V's) that the learned potential OrbMol-v2 proposed, with harmonic thermal terms. Each is one reaction of free molecules in the gas, which was listed by rule, and the pair may react faster in another way. Against measurements on small molecules, ωB97M-V missed three of our five marks. Its reaction enthalpies are off by 7 kJ/mol on average (8%) in 27 cases with no transition metal, which passed, and by 20 (24%) in 14 with one, which missed. Its 16 rates of abstraction are off threefold on average, which passed. Its 12 other rates are off twentyfold, and their changes between like cases by 106%, which missed. The worst are its only two of transition metals: Ti(NMe2)4 with NH3 is ten million times too slow, for no known reason, and Fe(CO)4 with H2, which changes spin, 20,000 times too fast. Its 20 activation energies are off by 7 kJ/mol (42%), which missed. In that order CCSD(T), which lacks that Ti case, is off by 6%, 16%, elevenfold, eightfold and 21%. Four more cases have no calculated rate. Nearly all the rates are of silanes and germanes, and none is of Mo, W, Ru, Rh or Ir, nor of an exchange between centres, a silylation, an addition to an oxo or a transfer of O."], "members": [{"member": "BBr3 + Si2Cl6 → BBr2SiCl3 + SiBrCl3", "ωB97M-V": -13.1, "PW6B95-D3(BJ)": -8.7, "PBE0-D3(BJ)": -6.1, "r²SCAN-D4": -8.3}, {"member": "MoBr4 + Si2Cl6 → Mo(SiCl3)Br3 + SiBrCl3 (MoBr4 as a triplet) (Mo(SiCl3)Br3 as a triplet)", "ωB97M-V": -12.0, "PW6B95-D3(BJ)": -0.5, "PBE0-D3(BJ)": 0.8, "r²SCAN-D4": 7.0}, {"member": "MoO2Br2 + Si2Cl6 → MoO2(SiCl3)Br + SiBrCl3", "note": "Its own record has doubts.", "ωB97M-V": 28.9, "PW6B95-D3(BJ)": 38.2, "PBE0-D3(BJ)": 41.2, "r²SCAN-D4": 48.4}, {"member": "NbBr5 + Si2Cl6 → Nb(SiCl3)Br4 + SiBrCl3", "note": "Its own record has doubts.", "ωB97M-V": -1.6, "PW6B95-D3(BJ)": 5.7, "PBE0-D3(BJ)": 13.7, "r²SCAN-D4": 24.4}, {"member": "ScBr3 + Si2Cl6 → Sc(SiCl3)Br2 + SiBrCl3", "note": "Its own record has doubts.", "ωB97M-V": 58.5, "PW6B95-D3(BJ)": 60.4, "PBE0-D3(BJ)": 66.9, "r²SCAN-D4": 67.4}, {"member": "SiBr4 + Si2Cl6 → SiBr3SiCl3 + SiBrCl3", "ωB97M-V": -7.5, "PW6B95-D3(BJ)": -7.9, "PBE0-D3(BJ)": -8.0, "r²SCAN-D4": -7.8}, {"member": "TaBr5 + Si2Cl6 → Ta(SiCl3)Br4 + SiBrCl3", "note": "Its own record has doubts.", "ωB97M-V": 21.4, "PW6B95-D3(BJ)": 23.7, "PBE0-D3(BJ)": 32.7, "r²SCAN-D4": 40.4}, {"member": "TiBr4 + Si2Cl6 → Ti(SiCl3)Br3 + SiBrCl3", "ωB97M-V": 55.9, "PW6B95-D3(BJ)": 69.5, "PBE0-D3(BJ)": 73.9, "r²SCAN-D4": 86.9}, {"member": "WBr5 + Si2Cl6 → W(SiCl3)Br4 + SiBrCl3", "note": "Its own record has doubts.", "ωB97M-V": -17.8, "PW6B95-D3(BJ)": -7.6, "PBE0-D3(BJ)": -4.6, "r²SCAN-D4": 3.6}], "agreement": {"margin": 4.0, "all methods": {"on_each_member's_sign": {"agree": 6, "disagree": 1, "too_close_to_tell": 2}, "on_each_pair's_order": {"agree": 29, "disagree": 3, "too_close_to_tell": 4}}, "PW6B95-D3(BJ) against ωB97M-V": {"on_each_member's_sign": {"agree": 7, "disagree": 0, "too_close_to_tell": 2}, "on_each_pair's_order": {"agree": 30, "disagree": 1, "too_close_to_tell": 5}, "mean_difference": 6.68, "mean_absolute_difference_as_percent_of_the_mean_size": 28.1, "mean_absolute_difference_in_changes_between_members_as_percent_of_their_mean_size": 16.9}, "PBE0-D3(BJ) against ωB97M-V": {"on_each_member's_sign": {"agree": 7, "disagree": 0, "too_close_to_tell": 2}, "on_each_pair's_order": {"agree": 30, "disagree": 1, "too_close_to_tell": 5}, "mean_difference": 10.9, "mean_absolute_difference_as_percent_of_the_mean_size": 45.6, "mean_absolute_difference_in_changes_between_members_as_percent_of_their_mean_size": 17.7}, "r²SCAN-D4 against ωB97M-V": {"on_each_member's_sign": {"agree": 6, "disagree": 1, "too_close_to_tell": 2}, "on_each_pair's_order": {"agree": 29, "disagree": 3, "too_close_to_tell": 4}, "mean_difference": 16.6, "mean_absolute_difference_as_percent_of_the_mean_size": 69.2, "mean_absolute_difference_in_changes_between_members_as_percent_of_their_mean_size": 34.4}}}, {"quantity": "the enthalpy of the fastest path's highest saddle over the free reactants at 298 K, in kJ/mol", "methods_and_checks": ["Single points in def2-TZVPD in PySCF, on ωB97X-D3(BJ) structures (or in a few cases ωB97X-V's) that the learned potential OrbMol-v2 proposed, with harmonic thermal terms. Each is one reaction of free molecules in the gas, which was listed by rule, and the pair may react faster in another way. Against measurements on small molecules, ωB97M-V missed three of our five marks. Its reaction enthalpies are off by 7 kJ/mol on average (8%) in 27 cases with no transition metal, which passed, and by 20 (24%) in 14 with one, which missed. Its 16 rates of abstraction are off threefold on average, which passed. Its 12 other rates are off twentyfold, and their changes between like cases by 106%, which missed. The worst are its only two of transition metals: Ti(NMe2)4 with NH3 is ten million times too slow, for no known reason, and Fe(CO)4 with H2, which changes spin, 20,000 times too fast. Its 20 activation energies are off by 7 kJ/mol (42%), which missed. In that order CCSD(T), which lacks that Ti case, is off by 6%, 16%, elevenfold, eightfold and 21%. Four more cases have no calculated rate. Nearly all the rates are of silanes and germanes, and none is of Mo, W, Ru, Rh or Ir, nor of an exchange between centres, a silylation, an addition to an oxo or a transfer of O."], "members": [{"member": "BBr3 + Si2Cl6 → BBr2SiCl3 + SiBrCl3", "ωB97M-V": 231.5, "PW6B95-D3(BJ)": 210.4, "PBE0-D3(BJ)": 217.7, "r²SCAN-D4": 234.9}, {"member": "MoBr4 + Si2Cl6 → Mo(SiCl3)Br3 + SiBrCl3 (MoBr4 as a triplet) (Mo(SiCl3)Br3 as a triplet)", "ωB97M-V": 171.8, "PW6B95-D3(BJ)": 139.1, "PBE0-D3(BJ)": 158.4, "r²SCAN-D4": 173.2}, {"member": "MoO2Br2 + Si2Cl6 → MoO2(SiCl3)Br + SiBrCl3", "note": "Its own record has doubts.", "ωB97M-V": 227.7, "PW6B95-D3(BJ)": 201.6, "PBE0-D3(BJ)": 216.0, "r²SCAN-D4": 228.6}, {"member": "NbBr5 + Si2Cl6 → Nb(SiCl3)Br4 + SiBrCl3", "note": "Its own record has doubts.", "ωB97M-V": 171.9, "PW6B95-D3(BJ)": 148.1, "PBE0-D3(BJ)": 161.7, "r²SCAN-D4": 179.2}, {"member": "ScBr3 + Si2Cl6 → Sc(SiCl3)Br2 + SiBrCl3", "note": "Its own record has doubts.", "ωB97M-V": 68.1, "PW6B95-D3(BJ)": 48.2, "PBE0-D3(BJ)": 61.4, "r²SCAN-D4": 75.5}, {"member": "SiBr4 + Si2Cl6 → SiBr3SiCl3 + SiBrCl3", "ωB97M-V": 314.8, "PW6B95-D3(BJ)": 297.2, "PBE0-D3(BJ)": 305.8, "r²SCAN-D4": 318.7}, {"member": "TaBr5 + Si2Cl6 → Ta(SiCl3)Br4 + SiBrCl3", "note": "Its own record has doubts.", "ωB97M-V": 173.4, "PW6B95-D3(BJ)": 151.9, "PBE0-D3(BJ)": 165.6, "r²SCAN-D4": 184.4}, {"member": "TiBr4 + Si2Cl6 → Ti(SiCl3)Br3 + SiBrCl3", "ωB97M-V": 220.9, "PW6B95-D3(BJ)": 185.5, "PBE0-D3(BJ)": 207.3, "r²SCAN-D4": 230.6}], "agreement": {"margin": 4.0, "all methods": {"on_each_member's_sign": {"agree": 8, "disagree": 0}, "on_each_pair's_order": {"agree": 23, "disagree": 0, "too_close_to_tell": 5}}, "PW6B95-D3(BJ) against ωB97M-V": {"on_each_member's_sign": {"agree": 8, "disagree": 0}, "on_each_pair's_order": {"agree": 24, "disagree": 0, "too_close_to_tell": 4}, "mean_difference": -24.8, "mean_absolute_difference_as_percent_of_the_mean_size": 12.5, "mean_absolute_difference_in_changes_between_members_as_percent_of_their_mean_size": 9.2}, "PBE0-D3(BJ) against ωB97M-V": {"on_each_member's_sign": {"agree": 8, "disagree": 0}, "on_each_pair's_order": {"agree": 24, "disagree": 0, "too_close_to_tell": 4}, "mean_difference": -10.8, "mean_absolute_difference_as_percent_of_the_mean_size": 5.5, "mean_absolute_difference_in_changes_between_members_as_percent_of_their_mean_size": 4.2}, "r²SCAN-D4 against ωB97M-V": {"on_each_member's_sign": {"agree": 8, "disagree": 0}, "on_each_pair's_order": {"agree": 23, "disagree": 0, "too_close_to_tell": 5}, "mean_difference": 5.62, "mean_absolute_difference_as_percent_of_the_mean_size": 2.8, "mean_absolute_difference_in_changes_between_members_as_percent_of_their_mean_size": 5.7}}}]}